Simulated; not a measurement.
{"series": "W clusters on bare ZrN(100)", "what_changes": "the number of atoms", "about": "These values are gathered from the members' own records, and the series may have further members that aren't given here. A pair of members is compared in the methods that have both. The methods disagree on it if two put it in opposite orders, each by more than any stated margin, and it's otherwise too close to tell if one is within that margin. Signs are counted likewise. A percentage is null where the mean size is within the margin. Agreement between methods doesn't show that they're right.", "quantities": [{"quantity": "binding of the last atom, against a lone adatom, in eV", "methods_and_checks": ["Slab DFT in our DFT code, on the lowest flat and heaped clusters that a search with learned potentials and DFT found. Each semilocal method relaxed those, and any hybrid's or VASP's values are single points. A positive binding is a gain. One that breaks or much stretches a bond of the slab counts as reacted, and is used only where no other was found, or where most clusters react. A cluster is heaped if an atom sits on top of others, or stands over 1.2 Å above one and clearly further from the slab, so an upright one counts. Any other is called flat, and can be tilted, puckered or even three-dimensional. Either may be a saddle. This method missed our own marks against measurements. In r²SCAN+rVV10, dimers' binding on metals had a median error of 47% (0.09 eV; always guessing the measured median gives 34%), too strong in 6 of 14, with the right sign in 10 of 11 changes over 0.1 eV. Lone atoms' binding, nearly all on metals, had a median error of 26% (0.53 eV; always guessing the measured median gives 15%), too strong in 21 of 26, with the right sign in 48 of 62 changes over 0.1 eV. Whether the flat cluster of six is the lower gave the observed wetting in 50 of 59 pairs, and wrongly said 'wets' in 9 and 'does not wet' in 0, while guessing that metals alone are wetted gets 50. No nitride, silica or passivated face was among these. The search can miss a form's lowest cluster, and the slab, its mesh or a sheet's cell can be too small. A search of twice the effort from another seed, on 25 random pairs whose surface mostly stays intact, ended over 0.1 eV lower for 8 of 129 structures and as much higher for 1 (by at most 1.2 eV, or 11% of that one's binding against free atoms). It found 6 forms that the first hadn't, and missed 3. With a denser mesh (and a metal one layer thicker) or a wider sheet, the binding per atom of 12 clusters of four against free atoms moved by at most 0.09 eV (2%). Heaped less flat moved by at most 0.11 eV (10% of its mean size), but for one case whose new search missed the lowest heap, by 2.0 eV."], "members": [{"member": "2 atoms", "r²SCAN+rVV10": 1.96, "RPBE": 2.05, "PBEsol": 2.27}, {"member": "3 atoms", "r²SCAN+rVV10": 1.89, "RPBE": 1.79, "PBEsol": 2.01}, {"member": "4 atoms", "note": "Its own record lists doubts.", "r²SCAN+rVV10": 3.46, "RPBE": 3.25, "PBEsol": 3.56}, {"member": "5 atoms", "note": "Its own record lists doubts.", "r²SCAN+rVV10": 2.47, "RPBE": 2.74, "PBEsol": 2.64}, {"member": "6 atoms", "note": "Its own record lists doubts.", "r²SCAN+rVV10": 2.28, "RPBE": 2.55, "PBEsol": 2.5}], "agreement": {"margin": 0.05, "all methods": {"on_each_member's_sign": {"agree": 5, "disagree": 0}, "on_each_pair's_order": {"agree": 10, "disagree": 0}}, "RPBE against r²SCAN+rVV10": {"on_each_member's_sign": {"agree": 5, "disagree": 0}, "on_each_pair's_order": {"agree": 10, "disagree": 0}, "mean_difference": 0.064, "mean_absolute_difference_as_percent_of_the_mean_size": 7.8, "mean_absolute_difference_in_changes_between_members_as_percent_of_their_mean_size": 36.4}, "PBEsol against r²SCAN+rVV10": {"on_each_member's_sign": {"agree": 5, "disagree": 0}, "on_each_pair's_order": {"agree": 10, "disagree": 0}, "mean_difference": 0.184, "mean_absolute_difference_as_percent_of_the_mean_size": 7.6, "mean_absolute_difference_in_changes_between_members_as_percent_of_their_mean_size": 14.2}}}, {"quantity": "energy per atom over the bulk metal, in eV", "methods_and_checks": ["Slab DFT in our DFT code, on the lowest flat and heaped clusters that a search with learned potentials and DFT found. Each semilocal method relaxed those, and any hybrid's or VASP's values are single points. A positive binding is a gain. One that breaks or much stretches a bond of the slab counts as reacted, and is used only where no other was found, or where most clusters react. A cluster is heaped if an atom sits on top of others, or stands over 1.2 Å above one and clearly further from the slab, so an upright one counts. Any other is called flat, and can be tilted, puckered or even three-dimensional. Either may be a saddle. This method missed our own marks against measurements. In r²SCAN+rVV10, dimers' binding on metals had a median error of 47% (0.09 eV; always guessing the measured median gives 34%), too strong in 6 of 14, with the right sign in 10 of 11 changes over 0.1 eV. Lone atoms' binding, nearly all on metals, had a median error of 26% (0.53 eV; always guessing the measured median gives 15%), too strong in 21 of 26, with the right sign in 48 of 62 changes over 0.1 eV. Whether the flat cluster of six is the lower gave the observed wetting in 50 of 59 pairs, and wrongly said 'wets' in 9 and 'does not wet' in 0, while guessing that metals alone are wetted gets 50. No nitride, silica or passivated face was among these. The search can miss a form's lowest cluster, and the slab, its mesh or a sheet's cell can be too small. A search of twice the effort from another seed, on 25 random pairs whose surface mostly stays intact, ended over 0.1 eV lower for 8 of 129 structures and as much higher for 1 (by at most 1.2 eV, or 11% of that one's binding against free atoms). It found 6 forms that the first hadn't, and missed 3. With a denser mesh (and a metal one layer thicker) or a wider sheet, the binding per atom of 12 clusters of four against free atoms moved by at most 0.09 eV (2%). Heaped less flat moved by at most 0.11 eV (10% of its mean size), but for one case whose new search missed the lowest heap, by 2.0 eV."], "members": [{"member": "2 atoms", "r²SCAN+rVV10": 3.29, "RPBE": 3.1, "PBEsol": 3.21}, {"member": "3 atoms", "r²SCAN+rVV10": 2.99, "RPBE": 2.85, "PBEsol": 2.92}, {"member": "4 atoms", "note": "Its own record lists doubts.", "r²SCAN+rVV10": 2.44, "RPBE": 2.36, "PBEsol": 2.39}, {"member": "5 atoms", "note": "Its own record lists doubts.", "r²SCAN+rVV10": 2.31, "RPBE": 2.16, "PBEsol": 2.25}, {"member": "6 atoms", "note": "Its own record lists doubts.", "r²SCAN+rVV10": 2.26, "RPBE": 2.07, "PBEsol": 2.19}], "agreement": {"margin": 0.04, "all methods": {"on_each_member's_sign": {"agree": 5, "disagree": 0}, "on_each_pair's_order": {"agree": 10, "disagree": 0}}, "RPBE against r²SCAN+rVV10": {"on_each_member's_sign": {"agree": 5, "disagree": 0}, "on_each_pair's_order": {"agree": 10, "disagree": 0}, "mean_difference": -0.15, "mean_absolute_difference_as_percent_of_the_mean_size": 5.6, "mean_absolute_difference_in_changes_between_members_as_percent_of_their_mean_size": 9.9}, "PBEsol against r²SCAN+rVV10": {"on_each_member's_sign": {"agree": 5, "disagree": 0}, "on_each_pair's_order": {"agree": 10, "disagree": 0}, "mean_difference": -0.066, "mean_absolute_difference_as_percent_of_the_mean_size": 2.5, "mean_absolute_difference_in_changes_between_members_as_percent_of_their_mean_size": 2.6}}}, {"quantity": "heaped less flat, for the whole cluster (positive if flat is lower), in eV", "methods_and_checks": ["Slab DFT in our DFT code, on the lowest flat and heaped clusters that a search with learned potentials and DFT found. Each semilocal method relaxed those, and any hybrid's or VASP's values are single points. A positive binding is a gain. One that breaks or much stretches a bond of the slab counts as reacted, and is used only where no other was found, or where most clusters react. A cluster is heaped if an atom sits on top of others, or stands over 1.2 Å above one and clearly further from the slab, so an upright one counts. Any other is called flat, and can be tilted, puckered or even three-dimensional. Either may be a saddle. This method missed our own marks against measurements. In r²SCAN+rVV10, dimers' binding on metals had a median error of 47% (0.09 eV; always guessing the measured median gives 34%), too strong in 6 of 14, with the right sign in 10 of 11 changes over 0.1 eV. Lone atoms' binding, nearly all on metals, had a median error of 26% (0.53 eV; always guessing the measured median gives 15%), too strong in 21 of 26, with the right sign in 48 of 62 changes over 0.1 eV. Whether the flat cluster of six is the lower gave the observed wetting in 50 of 59 pairs, and wrongly said 'wets' in 9 and 'does not wet' in 0, while guessing that metals alone are wetted gets 50. No nitride, silica or passivated face was among these. The search can miss a form's lowest cluster, and the slab, its mesh or a sheet's cell can be too small. A search of twice the effort from another seed, on 25 random pairs whose surface mostly stays intact, ended over 0.1 eV lower for 8 of 129 structures and as much higher for 1 (by at most 1.2 eV, or 11% of that one's binding against free atoms). It found 6 forms that the first hadn't, and missed 3. With a denser mesh (and a metal one layer thicker) or a wider sheet, the binding per atom of 12 clusters of four against free atoms moved by at most 0.09 eV (2%). Heaped less flat moved by at most 0.11 eV (10% of its mean size), but for one case whose new search missed the lowest heap, by 2.0 eV."], "members": [{"member": "4 atoms", "note": "Its own record lists doubts.", "r²SCAN+rVV10": 2.08, "RPBE": 1.49, "PBEsol": 2.41}, {"member": "5 atoms", "note": "Its own record lists doubts.", "r²SCAN+rVV10": -1.1, "RPBE": -1.25, "PBEsol": -0.99}, {"member": "6 atoms", "note": "Its own record lists doubts.", "r²SCAN+rVV10": -0.88, "RPBE": -1.3, "PBEsol": -0.78}], "agreement": {"margin": 0.05, "all methods": {"on_each_member's_sign": {"agree": 3, "disagree": 0}, "on_each_pair's_order": {"agree": 2, "disagree": 0, "too_close_to_tell": 1}}, "RPBE against r²SCAN+rVV10": {"on_each_member's_sign": {"agree": 3, "disagree": 0}, "on_each_pair's_order": {"agree": 2, "disagree": 0, "too_close_to_tell": 1}, "mean_difference": -0.387, "mean_absolute_difference_as_percent_of_the_mean_size": 28.6, "mean_absolute_difference_in_changes_between_members_as_percent_of_their_mean_size": 13.8}, "PBEsol against r²SCAN+rVV10": {"on_each_member's_sign": {"agree": 3, "disagree": 0}, "on_each_pair's_order": {"agree": 3, "disagree": 0}, "mean_difference": 0.18, "mean_absolute_difference_as_percent_of_the_mean_size": 13.3, "mean_absolute_difference_in_changes_between_members_as_percent_of_their_mean_size": 7.2}}}]}